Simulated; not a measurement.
{"formula": "VMnGa", "space_group": "P6_3/mmc", "property": "magnetocrystalline anisotropy and orbital moments", "method": {"name": "r²SCAN with spin–orbit coupling, in the projected form, by second variation, summed by tetrahedra", "program": "dft", "known_error": "On 20 ferromagnetic metals in our tests, given their measured structures and orders, it had the measured easy direction for 16 and the anisotropy constant within a factor of two for 10, but another order can reverse its sign. r²SCAN has no unique form for spins that can tilt. On 60 random magnets with small cells, in the DFT code but with smearing, older PAW data and coarser k-meshes, the spin–orbit part in its multicollinear form, which we trust less, differed from the projected form's by a median of 21%, and had the other sign for 6. In the projected form, second variation came within 10% of self-consistent runs for 56 of the 58 of those that had both."}, "notes": ["In the calculated order, spins are parallel out to 2.67 Å, and opposed in all of the Mn–V pairs at 2.82 Å and in none of the Mn–Mn pairs at 3.64 Å. The real crystal's pattern can be another.", "The anisotropy is for 0 K, and includes the dipolar energy. We haven't tested the orbital moments against measurements.", "The remaining notes are on the crystal's structure and ground state.", "r²SCAN can give a metal moments that are too large, or that the real one lacks, and can choose the wrong order.", "r²SCAN's large moments on V or Mn made several metals' volumes over 5% too large in our tests."], "values": {"anisotropy_constant_MJ_per_m3": -0.075, "anisotropy_energy_meV_per_magnetic_atom": -0.0099, "easy_plane_at_right_angles_to": "c", "direction_is_clear_of_the_k_point_error": true, "field_that_turns_it_out_of_the_plane_T": 0.46, "spin_magnetisation_T": 0.41, "orbital_moments_μB": {"spins along c": {"V": -0.023, "Mn": 0.009}, "spins along a": {"V": -0.025, "Mn": 0.015}}}, "structure": {"cell": {"a": 4.301, "c": 5.33}, "sites": [["V", "2a", 0, 0, 0], ["Mn", "2c", "1/3", "2/3", 0.25], ["Ga", "2d", "1/3", "2/3", 0.75]], "relaxed_in": "r²SCAN", "starting_structure": "a guess, made by putting other elements into a known structure and scaling its cell"}, "ground_state": {"method": "r²SCAN", "program": "dft", "energy_above_hull_meV_per_atom": 18, "magnetic_order": "ferrimagnetic"}, "notes_on_the_results": {"notes": ["Spin–orbit coupling is added to the collinear state by second variation. In r²SCAN the spin moments within atomic spheres are V −1.78, Mn 3.43 μB. The magnetic atoms are taken to be those of V and Mn.", "The spins lie in the plane at right angles to c. Along c they cost 0.0099 meV per magnetic atom more, so K = −0.075 MJ/m³, to within about 0.019 from the k-points and how they are summed.", "In meV per magnetic atom, the energy along a less that along c is made of −0.0394 from spin–orbit coupling in second variation with smearing, −0.0030 from removing the smearing and +0.0325 from the dipolar fields between the atoms (without a sample's shape). Half the change in each element's spin–orbit energy is V −0.0025, Mn −0.0368, Ga +0.0004. That splits what two elements cause together equally between them, and would add up to the first part if second order were exact.", "Orbital moments are means over a site's atoms, projected on orthogonalised (Löwdin) atomic orbitals, in second variation, and positive where parallel to the atom's spin.", "As a magnet it has no easy axis, and so no magnetic hardness.", "The dipolar part is summed over the spin density of the run without spin–orbit coupling. It leaves out each atom's field on itself, taking an atom to be all the points that lie nearest to it.", "In its projected form, r²SCAN sees the spin density only along the direction that is being tested, so a tilt of the spins away from that direction has no exchange field.", "The finest k-mesh has 4,536 points. The directions' energies are summed on it by tetrahedra, which have no smearing but converge more slowly with the k-mesh. The density, the spin and orbital moments and the elements' shares have a Gaussian smearing of 0.1 eV. The PAW data and the cutoff, of 528 eV, are the defaults of the DFT code."]}, "run_times": {"this_property": ["r²SCAN single point (6 atoms, 567 k-points, spin-polarised): 15 s on 4 vCPUs (Intel Xeon).", "NumPy and SciPy, dipolar sum over the spin density: 2 s on 4 vCPUs (Intel Xeon).", "r²SCAN single point with force-theorem magnetic anisotropy, continued from the converged state (6 atoms, 567 k-points, 4,536-point k-mesh for the non-self-consistent bands, spin-polarised): 72 s on 4 vCPUs (Intel Xeon).", "Together these used 5.9 vCPU-minutes."]}}